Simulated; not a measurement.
{"series": "Ordered monolayers: R = 1H,1H,2H,2H-perfluorodecyl; bare MgO(100); 3.25 molecules per nm²", "what_changes": "the head", "about": "These values are gathered from the members' own records, and the series may have further members that aren't given here. A pair of members is compared in the methods that have both. The methods disagree on it if two put it in opposite orders, each by more than any stated margin, and it's otherwise too close to tell if one is within that margin. Signs are counted likewise. A percentage is null where the mean size is within the margin. Agreement between methods doesn't show that they're right.", "quantities": [{"quantity": "the energy of the equation, per molecule, in eV", "methods_and_checks": ["Plane-wave PAW DFT in VASP 6.6.1, at 0 K with no vibrations. rev-vdW-DF2 relaxed the structures, and r²SCAN+rVV10, optB88-vdW and BEEF-vdW are single points on those. These calculations missed our marks against measured monolayers, as their changes of work function are off by 69 to 87%, mostly too negative, and their energies are unchecked. A second, harder search of 55 random layers found a packing over 0.1 eV lower for 3 of them, by up to 0.3 eV (16%). It moved their changes of work function, which depend strongly on the packing, by about 0.14 eV (12%) on average, and by up to 1.6 eV."], "members": [{"member": "R–COOH → RCOO* + H*", "rev-vdW-DF2": -2.05, "r²SCAN+rVV10": -2.41, "optB88-vdW": -2.6, "BEEF-vdW": -2.09}, {"member": "R–NH₂ → RNH₂*", "rev-vdW-DF2": -1.29, "r²SCAN+rVV10": -1.51, "optB88-vdW": -1.8, "BEEF-vdW": -1.34}, {"member": "R–OH → RO* + H*", "note": "Protons moved as it relaxed. In each cell the molecules have given 1 to the face, where by the equation they give 2. The values are of the relaxed structure.", "rev-vdW-DF2": -1.5, "r²SCAN+rVV10": -1.76, "optB88-vdW": -2.03, "BEEF-vdW": -1.48}, {"member": "R–PO(OH)₂ → RPO₃H* + H*", "rev-vdW-DF2": -2.87, "r²SCAN+rVV10": -3.24, "optB88-vdW": -3.47, "BEEF-vdW": -2.81}, {"member": "R–SH → RS* + H*", "note": "Protons moved as it relaxed. In each cell the molecules have given 1 to the face, where by the equation they give 2. The values are of the relaxed structure.", "rev-vdW-DF2": -1.13, "r²SCAN+rVV10": -1.37, "optB88-vdW": -1.64, "BEEF-vdW": -1.16}, {"member": "R–SO₃H → RSO₃* + H*", "rev-vdW-DF2": -2.69, "r²SCAN+rVV10": -3.13, "optB88-vdW": -3.3, "BEEF-vdW": -2.71}], "agreement": {"margin": 0.1, "all methods": {"on_each_member's_sign": {"agree": 6, "disagree": 0}, "on_each_pair's_order": {"agree": 14, "disagree": 0, "too_close_to_tell": 1}}, "r²SCAN+rVV10 against rev-vdW-DF2": {"on_each_member's_sign": {"agree": 6, "disagree": 0}, "on_each_pair's_order": {"agree": 15, "disagree": 0}, "mean_difference": -0.315, "mean_absolute_difference_as_percent_of_the_mean_size": 16.4, "mean_absolute_difference_in_changes_between_members_as_percent_of_their_mean_size": 11.8}, "optB88-vdW against rev-vdW-DF2": {"on_each_member's_sign": {"agree": 6, "disagree": 0}, "on_each_pair's_order": {"agree": 15, "disagree": 0}, "mean_difference": -0.552, "mean_absolute_difference_as_percent_of_the_mean_size": 28.7, "mean_absolute_difference_in_changes_between_members_as_percent_of_their_mean_size": 5.9}, "BEEF-vdW against rev-vdW-DF2": {"on_each_member's_sign": {"agree": 6, "disagree": 0}, "on_each_pair's_order": {"agree": 14, "disagree": 0, "too_close_to_tell": 1}, "mean_difference": -0.01, "mean_absolute_difference_as_percent_of_the_mean_size": 1.9, "mean_absolute_difference_in_changes_between_members_as_percent_of_their_mean_size": 5.5}}}, {"quantity": "the change of work function, in eV", "methods_and_checks": ["Plane-wave PAW DFT in VASP 6.6.1, at 0 K with no vibrations. rev-vdW-DF2 relaxed the structures, and r²SCAN+rVV10, optB88-vdW and BEEF-vdW are single points on those. These calculations missed our marks against measured monolayers, as their changes of work function are off by 69 to 87%, mostly too negative, and their energies are unchecked. A second, harder search of 55 random layers found a packing over 0.1 eV lower for 3 of them, by up to 0.3 eV (16%). It moved their changes of work function, which depend strongly on the packing, by about 0.14 eV (12%) on average, and by up to 1.6 eV."], "members": [{"member": "R–COOH → RCOO* + H*", "rev-vdW-DF2": 2.4, "r²SCAN+rVV10": 2.49, "optB88-vdW": 2.42, "BEEF-vdW": 2.52}, {"member": "R–NH₂ → RNH₂*", "rev-vdW-DF2": -0.8, "r²SCAN+rVV10": -0.8, "optB88-vdW": -0.82, "BEEF-vdW": -0.78}, {"member": "R–OH → RO* + H*", "note": "Protons moved as it relaxed. In each cell the molecules have given 1 to the face, where by the equation they give 2. The values are of the relaxed structure.", "rev-vdW-DF2": 0.97, "r²SCAN+rVV10": 1.04, "optB88-vdW": 0.97, "BEEF-vdW": 1.03}, {"member": "R–PO(OH)₂ → RPO₃H* + H*", "rev-vdW-DF2": 2.61, "r²SCAN+rVV10": 2.73, "optB88-vdW": 2.63, "BEEF-vdW": 2.73}, {"member": "R–SH → RS* + H*", "note": "Protons moved as it relaxed. In each cell the molecules have given 1 to the face, where by the equation they give 2. The values are of the relaxed structure.", "rev-vdW-DF2": 1.72, "r²SCAN+rVV10": 1.78, "optB88-vdW": 1.74, "BEEF-vdW": 1.8}, {"member": "R–SO₃H → RSO₃* + H*", "rev-vdW-DF2": 1.64, "r²SCAN+rVV10": 1.73, "optB88-vdW": 1.65, "BEEF-vdW": 1.76}], "agreement": {"margin": 0.3, "all methods": {"on_each_member's_sign": {"agree": 6, "disagree": 0}, "on_each_pair's_order": {"agree": 13, "disagree": 0, "too_close_to_tell": 2}}, "r²SCAN+rVV10 against rev-vdW-DF2": {"on_each_member's_sign": {"agree": 6, "disagree": 0}, "on_each_pair's_order": {"agree": 13, "disagree": 0, "too_close_to_tell": 2}, "mean_difference": 0.0717, "mean_absolute_difference_as_percent_of_the_mean_size": 4.2, "mean_absolute_difference_in_changes_between_members_as_percent_of_their_mean_size": 3.3}, "optB88-vdW against rev-vdW-DF2": {"on_each_member's_sign": {"agree": 6, "disagree": 0}, "on_each_pair's_order": {"agree": 13, "disagree": 0, "too_close_to_tell": 2}, "mean_difference": 0.00833, "mean_absolute_difference_as_percent_of_the_mean_size": 0.9, "mean_absolute_difference_in_changes_between_members_as_percent_of_their_mean_size": 1.3}, "BEEF-vdW against rev-vdW-DF2": {"on_each_member's_sign": {"agree": 6, "disagree": 0}, "on_each_pair's_order": {"agree": 13, "disagree": 0, "too_close_to_tell": 2}, "mean_difference": 0.0867, "mean_absolute_difference_as_percent_of_the_mean_size": 5.1, "mean_absolute_difference_in_changes_between_members_as_percent_of_their_mean_size": 3.4}}}]}